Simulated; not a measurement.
{"material": "amorphous Si₃₈Y₃₃Sr₂₀Ti₉ oxide", "family": "silicate, aluminate and oxynitride glasses", "design": {"Al": 0, "Mg": 0, "Sr": 20, "La": 0, "Y": 33, "Sc": 0, "Ta": 0, "Ti": 9, "nitrogen": 0}, "nominal_atomic_percent": {"Si": 14.42, "Y": 12.52, "Sr": 7.59, "Ti": 3.42, "O": 62.05}, "method": "One small cell of this glass, which a learned potential quenched from the melt. r²SCAN in the DFT code relaxed the atoms without spin, in a cell whose volume the potential had set, and HSE06 was run on the result. A gap lies between a cell's highest filled and lowest empty levels at Γ, so tail and defect states count. The formation energy is from the elements' crystals and O₂ and N₂ molecules, with no correction. The quench is many orders of magnitude faster than any real melt's, and the glass has no hydrogen or pores, so a deposited film may be denser or lighter. This composition may crystallise or unmix when it is really melted.", "check_against_measurements": "None of these values has been checked against measurements.", "atoms_in_the_cell": {"O": 49, "Si": 11, "Sr": 6, "Ti": 3, "Y": 10}, "shows_crystalline_order": false, "formation_energy_ev_per_atom": -3.339, "r2scan_gap_ev": 3.512, "hse06_gap_ev": 4.902, "relaxation": {"converged": true, "steps": 20, "energy_change_ev": -0.21, "largest_force_left_ev_per_angstrom": 0.042}, "structure_from_the_learned_potential": {"cubic_cell_side_angstrom": 10.377, "positions_angstrom": {"O": [[8.22, 3.85, 8.34], [6.522, 3.886, 6.076], [10.2, 5.028, 3.174], [5.88, 5.109, 8.902], [0.359, 6.036, 9.138], [2.709, 9.159, 5.308], [0.575, 0.582, 5.219], [7.162, 9.808, 8.713], [1.525, 6.42, 5.922], [2.271, 9.2, 0.637], [1.69, 8.413, 8.292], [2.045, 4.971, 0.882], [3.924, 6.857, 8.885], [2.722, 3.153, 9.334], [8.558, 8.375, 2.671], [7.815, 5.292, 0.26], [1.81, 2.309, 1.255], [0.066, 0.675, 10.256], [8.971, 8.372, 9.848], [6.862, 1.682, 7.633], [6.34, 7.63, 9.846], [9.764, 7.869, 4.995], [8.444, 1.247, 5.385], [0.403, 7.237, 1.455], [4.672, 0.577, 9.459], [9.644, 9.703, 7.144], [7.596, 0.652, 1.064], [10.139, 1.31, 2.401], [9.269, 4.084, 5.532], [3.991, 5.768, 6.221], [4.07, 3.528, 1.451], [4.277, 9.492, 2.494], [7.906, 7.326, 7.688], [6.913, 8.426, 4.608], [2.846, 1.045, 4.082], [9.877, 3.135, 0.258], [5.098, 8.997, 6.914], [4.483, 1.123, 6.63], [5.874, 1.212, 3.251], [8.052, 6.14, 4.155], [6.652, 2.877, 10.16], [5.183, 5.908, 3.392], [8.046, 3.56, 3.223], [1.501, 9.326, 3.098], [9.794, 1.858, 7.426], [2.912, 7.258, 2.346], [2.562, 5.119, 3.909], [4.769, 6.17, 0.804], [2.231, 3.781, 6.155]], "Si": [[0.241, 1.893, 0.965], [2.701, 3.518, 0.528], [5.243, 6.425, 9.675], [2.62, 5.227, 5.562], [2.848, 8.885, 2.11], [7.199, 4.285, 9.564], [8.357, 7.82, 4.19], [8.836, 4.674, 4.05], [9.684, 0.661, 6.306], [1.854, 10.239, 4.485], [7.612, 8.264, 8.975]], "Sr": [[6.312, 6.381, 5.944], [2.202, 0.348, 9.07], [4.464, 3.387, 7.459], [6.168, 7.852, 2.101], [0.514, 3.934, 7.944], [1.251, 2.891, 3.958]], "Ti": [[5.539, 0.199, 7.871], [3.917, 5.418, 2.382], [7.861, 2.936, 6.598]], "Y": [[9.872, 5.351, 0.779], [10.136, 7.643, 7.421], [2.014, 7.077, 10.139], [4.794, 0.016, 4.714], [3.256, 7.808, 6.958], [8.281, 1.326, 9.386], [5.469, 1.496, 1.061], [0.984, 6.91, 3.623], [7.997, 1.439, 3.175], [9.909, 9.234, 1.217]]}}, "structure_relaxed_by_dft": {"cubic_cell_side_angstrom": 10.377, "positions_angstrom": {"O": [[8.198, 3.9, 8.351], [6.474, 3.828, 6.05], [10.22, 5.002, 3.196], [5.863, 5.167, 8.778], [0.247, 6.097, 9.133], [2.781, 9.174, 5.376], [0.663, 0.597, 5.213], [7.247, 9.849, 8.768], [1.575, 6.365, 5.953], [2.253, 9.181, 0.67], [1.671, 8.428, 8.315], [1.889, 4.931, 0.802], [3.711, 6.655, 8.861], [2.713, 3.159, 9.275], [8.547, 8.811, 2.924], [7.708, 5.341, 0.271], [1.776, 2.258, 1.151], [0.006, 0.621, 10.262], [8.513, 8.268, 0.025], [6.929, 1.676, 7.601], [6.089, 7.673, 9.682], [9.763, 7.775, 5.039], [8.547, 1.366, 5.385], [0.293, 7.226, 1.518], [4.667, 0.617, 9.401], [9.661, 9.734, 7.089], [7.556, 0.867, 1.036], [10.146, 1.288, 2.393], [9.132, 4.353, 5.589], [4.087, 5.807, 6.139], [3.968, 3.535, 1.439], [4.339, 9.39, 2.484], [8.046, 7.391, 7.876], [6.919, 8.433, 4.864], [2.924, 0.994, 4.019], [9.785, 3.091, 0.27], [5.14, 8.865, 7.167], [4.652, 0.999, 6.538], [5.885, 1.234, 3.237], [8.033, 6.277, 3.918], [6.526, 2.953, 10.085], [5.229, 5.79, 3.296], [8.034, 3.622, 3.242], [1.563, 9.26, 3.153], [9.921, 1.908, 7.43], [2.878, 7.192, 2.285], [2.616, 5.119, 3.892], [4.758, 6.077, 0.74], [2.328, 3.765, 6.116]], "Si": [[0.196, 1.857, 0.941], [2.631, 3.523, 0.465], [5.102, 6.386, 9.587], [2.71, 5.22, 5.548], [2.894, 8.832, 2.116], [7.128, 4.343, 9.531], [8.334, 7.95, 4.28], [8.812, 4.766, 4.033], [9.762, 0.729, 6.31], [1.932, 10.22, 4.504], [7.534, 8.289, 9.114]], "Sr": [[6.47, 6.326, 6.137], [2.19, 0.36, 9.091], [4.5, 3.249, 7.444], [6.607, 7.362, 1.84], [0.529, 4.047, 7.834], [1.4, 2.858, 3.861]], "Ti": [[5.585, 0.139, 7.882], [3.923, 5.414, 2.338], [7.842, 2.966, 6.597]], "Y": [[9.822, 5.325, 0.733], [10.181, 7.663, 7.313], [1.921, 7.072, 10.152], [4.908, 10.31, 4.605], [3.282, 7.788, 6.99], [8.279, 1.452, 9.392], [5.466, 1.5, 1.069], [0.999, 6.842, 3.619], [8.007, 1.486, 3.17], [9.909, 9.27, 1.33]]}}, "run_times": ["a learned potential's quench at 7 K/ps in LAMMPS, 4 melts to a run, 4 runs (398 to 401 atoms): 2,452 to 2,539 s each on 4 vCPUs (Intel Xeon).", "a learned potential's quench of 6 small cells in LAMMPS (79 atoms): 199 s on 4 vCPUs (AMD EPYC).", "r²SCAN relaxation, 6 runs (79 to 82 atoms): 21 to 157 s each on 16 vCPUs (AMD EPYC, Intel Xeon).", "r²SCAN single point, 6 runs (79 to 82 atoms): 7 to 10 s each on 16 vCPUs (AMD EPYC).", "HSE06 single point, 6 runs (79 to 82 atoms): 13 to 31 s each on 16 vCPUs (AMD EPYC, Intel Xeon)."]}